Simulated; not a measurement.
{"formula": "Y2MgHfO6", "space_group": "P2_1/c", "property": "orbital make-up of the electronic states", "method": {"name": "r²SCAN, with Löwdin's projections of the states", "program": "our DFT code", "known_error": "In our tests on 61 crystals, our DFT code and VASP agreed within 0.05 eV on a centre and 1 point on a share nine times in ten, but another choice of orbitals often changes a share by 10 to 60% of itself, and typically moves a centre by 0.1 eV, or by 0.3 for an early metal's d and 0.7 for a metal's p."}, "notes": ["Our DFT code projects the states on free atoms' orbitals, made orthogonal by Löwdin's method, and our own script averages over energy, so counts and shares are approximate.", "A shell's centre is the mean energy of the middle 80% of its filled states, over all its element's atoms, and its marks are the means around their 10% and 90% points. Its count includes its share of the bonds, so a formally empty shell has one too.", "What a shell has below the lowest energy that is counted, as in the 2s bands of N, O and F, is left out, so its count can be short.", "Energies are from the valence-band top, and states are counted down to −12 eV. A shell may have gaps between its marks, so its centre is a mean and needn't be a level. Weight in a distant band can pull a mark far out, and the centre too.", "The shares of the highest filled and the lowest empty state are means over any states that are degenerate with them. Those within 0.3 eV can differ, since a flatter band nearby can outweigh that state.", "The rest of the states lies in shells that aren't named, such as most elements' outer s, or in no orbital, as between the atoms. Most metals' empty p shells aren't projected on, so their neighbours' counts and shares take in part of that weight.", "The d shell of Y is wide enough to take in part of the neighbours' states, so its weight in the filled states can be too high.", "These states are calculated without spin–orbit coupling, which would split Hf 5d.", "The remaining notes are on the crystal's structure and ground state.", "The gap in r²SCAN is typically 20 to 30% too narrow, by our tests."], "values": {"filled_shells": {"Y 4d": {"electrons_per_atom": 1.2, "centre_eV": -2.29, "lower_mark_eV": -3.6, "upper_mark_eV": -0.8}, "Hf 5d": {"electrons_per_atom": 1.7, "centre_eV": -2.76, "lower_mark_eV": -3.7, "upper_mark_eV": -1.5}, "O 2p": {"electrons_per_atom": 5.0, "centre_eV": -1.69, "lower_mark_eV": -3.4, "upper_mark_eV": -0.4}}, "shares_within_0.3_eV_of_the_valence_band_top_percent": {"O 2p": 96, "Y 4d": 2, "the rest": 3}, "shares_within_0.3_eV_of_the_conduction_band_bottom_percent": {"Y 4d": 43, "Hf 5d": 40, "O 2p": 12, "the rest": 5}, "shares_of_the_highest_filled_state_percent": {"O 2p": 96, "Y 4d": 2, "the rest": 2}, "shares_of_the_lowest_empty_state_percent": {"Y 4d": 46, "Hf 5d": 39, "O 2p": 8, "the rest": 6}}, "structure": {"cell": {"a": 5.397, "b": 5.677, "c": 9.487, "beta": 123.67}, "sites": [["Y", "4e", 0.225, 0.0629, 0.7466], ["Mg", "2a", 0, 0, 0], ["Hf", "2d", 0.5, 0, 0.5], ["O", "4e", 0.1295, 0.1941, 0.4373], ["O", "4e", 0.2372, 0.6985, 0.4295], ["O", "4e", 0.3808, 0.0547, 0.2526]], "relaxed_in": "r²SCAN", "starting_structure": "a guess, made by putting other elements into a known structure and scaling its cell"}, "ground_state": {"method": "r²SCAN", "program": "our DFT code", "energy_above_hull_meV_per_atom": 37, "magnetic_order": "none"}, "run_times": {"this_property": ["Our DFT code, r²SCAN single point with density of states (20 atoms, 100 k-points, 770-point k-mesh for the density of states): 44 s on 16 vCPUs (AMD EPYC)."]}}